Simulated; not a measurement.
{"property": "nucleation of a metal on a surface: a small cluster, flat against heaped", "metal": "Sn", "atoms": 6, "substrate": "α-cristobalite SiO₂(101) with 2.4 OSiMe₃ and 2.4 OH per nm²", "series": ["Sn clusters on α-cristobalite SiO₂(101) with 2.4 OSiMe₃ and 2.4 OH per nm², by the number of atoms", "Clusters of 6 atoms on α-cristobalite SiO₂(101) with 2.4 OSiMe₃ and 2.4 OH per nm², by the metal", "Clusters of 6 Sn atoms, by the substrate"], "slab": "The slab was cut from the bulk crystal, with two sheets of tetrahedra. Its lowest layers are held at the bulk's places, and their cut bonds are capped with H. Its top was annealed with the learned potential PET-MAD-S 1.6, and r²SCAN+rVV10 then chose among several forms. SiMe₃ took the place of H in half of the silanols. Its cell has 160 atoms. The groups are crowded, and this is one of several ways to place them.", "method": "Plane-wave PAW DFT, with a dipole correction, a 2×2 k-mesh and 0.03 eV of Gaussian smearing, from which the energies are extrapolated to none. r²SCAN+rVV10 (cutoff 570 eV) chose the structures. PBEsol (510 eV) and rev-vdW-DF2 (510 eV) relaxed those again wherever they give a value, with no wider search. All are on r²SCAN+rVV10's lattice. HSE06+D3(BJ) (510 eV) gives single points on r²SCAN+rVV10's structures. In the DFT code each final energy had a search for lower electronic states with collinear spins, which doesn't try every magnetic order. There is no spin–orbit, zero-point or thermal term, and no vibrations were calculated. The free atom is in each method's lowest state, which needn't be the real atom's.", "search": "The learned potentials PET-MAD-S v1.6.0 and PET-OMat-S v1.0.0 (with D3) and a third one relaxed 638 random, grown and altered starts, some of them as deep as the lone adatom, and any that split or came within 4.3 Å of its periodic image was dropped. r²SCAN+rVV10 at 450 eV on a 1×1 k-mesh shifted off Γ began to relax 34 of their low structures, and went on with 8, of which 4 had the full settings. A potential also chose some of the relaxations' steps, but every structure here ends on DFT's own forces (at most 0.06 eV/Å, or 0.08 in the other relaxed methods).", "definitions": "A cluster is heaped if an atom sits on top of others, or stands over 1.2 Å above one and clearly further from the slab, so an upright one counts. Any other is called flat, and can be tilted, puckered or even three-dimensional. Either may be a saddle. One under which a bond of the slab has parted counts apart, as reacted. Reactions, alloying and defects weren't searched for. But for their difference, the energies are of the lower of flat and heaped, and a positive binding is a gain.", "known_errors": "This method missed our own marks against measurements. In r²SCAN+rVV10, dimers' binding on metals had a median error of 47% (0.09 eV; always guessing the measured median gives 34%), too strong in 6 of 14, with the right sign in 10 of 11 changes over 0.1 eV. Lone atoms' binding, nearly all on metals, had a median error of 26% (0.53 eV; always guessing the measured median gives 15%), too strong in 21 of 26, with the right sign in 48 of 62 changes over 0.1 eV. Whether the flat cluster of six is the lower gave the observed wetting in 50 of 59 pairs, and wrongly said 'wets' in 9 and 'does not wet' in 0, while guessing that metals alone are wetted gets 50. No nitride, silica or passivated face was among these. A search of twice the effort from another seed, on 25 random pairs of this sort, ended over 0.1 eV lower for 8 of 129 structures and as much higher for 1 (by at most 1.2 eV, or 11% of that one's binding against free atoms). It found 6 forms that the first hadn't, and missed 3. With a denser mesh (and a metal one layer thicker) or a wider sheet, the binding per atom of 12 clusters of four against free atoms moved by at most 0.09 eV (2%). Heaped less flat moved by at most 0.11 eV (10% of its mean size), but for one case whose new search missed the lowest heap, by 2.0 eV.", "doubts": ["Some of these results are doubtful; see the notes after them."], "note": "Its flat form's atoms differ in height by 1.1 Å, so that form isn't a level layer.", "energies_eV": {"heaped less flat, for the whole cluster (positive if flat is lower)": {"r²SCAN+rVV10": -1.59, "PBEsol": -1.6, "rev-vdW-DF2": -1.45, "HSE06+D3(BJ)": -1.59}, "binding per atom, against lone adatoms": {"r²SCAN+rVV10": 2.07, "PBEsol": 2.38, "rev-vdW-DF2": 2.11, "HSE06+D3(BJ)": 1.97}, "binding of the last atom, against a lone adatom": {"r²SCAN+rVV10": 2.91, "PBEsol": 3.32, "rev-vdW-DF2": 2.89}, "binding per atom, against free atoms": {"r²SCAN+rVV10": 2.76, "PBEsol": 2.92, "rev-vdW-DF2": 2.73, "HSE06+D3(BJ)": 2.77}, "binding against two clusters, of 4 and 2 atoms": {"r²SCAN+rVV10": 3.76, "PBEsol": 4.22, "rev-vdW-DF2": 3.58, "HSE06+D3(BJ)": 3.46}, "binding against two clusters, of 3 and 3 atoms": {"r²SCAN+rVV10": 4.55, "PBEsol": 4.98, "rev-vdW-DF2": 4.24}}, "agreement_on_the_sign": {"heaped less flat, for the whole cluster (positive if flat is lower)": "all 4 methods agree", "binding per atom, against lone adatoms": "all 4 methods agree"}, "structures_in_r²SCAN+rVV10": {"surface_cell_ang": [[12.86, 0.0], [-2.05, 12.69]], "flat": {"shape": "planar", "raised_atoms": 0, "distances_between_neighbours_ang": [2.72, 2.72, 2.86, 2.87, 2.9, 2.91, 2.94, 3.0, 3.02], "each_atom's_nearest_in_the_slab_ang": ["H 3.61", "H 3.27", "H 3.38", "H 3.16, H 3.52", "H 3.58", "H 3.38"], "heights_over_the_clean_slab's_highest_atom_but_H_ang": [3.28, 2.76, 2.25, 2.73, 2.54, 2.15], "largest_move_of_a_slab_atom_but_H_ang": 0.33, "bader_charge_e": 0.12, "atoms'_Hirshfeld_moments_muB": [0.0, 0.0, 0.0, 0.0, 0.0, 0.0], "moment_of_the_cell_muB": 0.0, "highest_filled_and_lowest_empty_level_on_the_mesh_from_the_vacuum_eV": [-4.8, -3.45], "binding_within_the_cluster_lifted_off_and_frozen_eV": 14.35, "binding_of_that_frozen_cluster_to_the_slab_eV": 0.59, "distance_to_its_periodic_image_ang": 7.9, "atoms_from_its_middle_ang": ["Sn 2.46 0.01 0.66", "Sn 0.00 1.46 0.14", "Sn 0.02 -1.44 -0.37", "Sn -2.54 -0.14 0.11", "Sn -2.40 2.72 -0.08", "Sn 2.46 -2.62 -0.47"], "nearest_slab_atoms_ang": ["H -2.21 -0.74 -2.97", "H 0.50 0.65 -2.98", "H 2.48 2.82 -1.61", "H 3.31 -4.91 -2.81", "H -4.48 -0.11 -2.83", "H 0.78 -3.20 -3.52", "H -4.83 1.57 -2.45", "H -1.37 5.40 -2.34", "H 5.12 0.40 -1.82"]}, "heaped": {"shape": "three-dimensional", "raised_atoms": 4, "distances_between_neighbours_ang": [2.86, 2.87, 2.88, 2.88, 2.89, 2.9, 2.93, 2.93, 3.17, 3.2, 3.36, 3.43, 3.49], "each_atom's_nearest_in_the_slab_ang": ["H 3.39", "H 3.13, H 3.18, H 3.32, H 3.38", "H 3.36", "H 3.40", "H 5.81", "H 3.36"], "heights_over_the_clean_slab's_highest_atom_but_H_ang": [2.43, 0.08, 2.82, 2.43, 4.78, 2.36], "largest_move_of_a_slab_atom_but_H_ang": 0.75, "bader_charge_e": 0.1, "atoms'_Hirshfeld_moments_muB": [0.0, 0.0, 0.0, 0.0, 0.0, 0.0], "moment_of_the_cell_muB": 0.0, "highest_filled_and_lowest_empty_level_on_the_mesh_from_the_vacuum_eV": [-5.22, -3.42], "binding_within_the_cluster_lifted_off_and_frozen_eV": 16.05, "binding_of_that_frozen_cluster_to_the_slab_eV": 0.49, "distance_to_its_periodic_image_ang": 8.4, "atoms_from_its_middle_ang": ["Sn -0.13 -2.33 -0.05", "Sn -0.04 0.17 -2.40", "Sn 0.14 2.32 0.33", "Sn -1.68 0.12 -0.05", "Sn 0.04 -0.21 2.30", "Sn 1.68 -0.07 -0.12"], "nearest_slab_atoms_ang": ["H -0.15 -2.79 -3.40", "H -0.34 3.12 -3.55", "H 2.51 2.29 -2.35", "H 2.52 3.83 -1.49", "H -2.64 -1.99 -2.55", "H -2.18 -3.69 -2.44", "H 1.85 -4.33 -2.11", "H -0.18 4.48 -2.44"]}}, "states_in_HSE06+D3(BJ)": {"flat": {"moment_of_the_cell_muB": 0.0, "highest_filled_and_lowest_empty_level_on_the_mesh_from_the_vacuum_eV": [-4.85, -3.26]}, "heaped": {"moment_of_the_cell_muB": 0.0, "highest_filled_and_lowest_empty_level_on_the_mesh_from_the_vacuum_eV": [-5.37, -3.19]}, "clean slab": {"band_edges_from_the_vacuum_on_a_2x2_mesh_through_Gamma_eV": [-7.51, -0.78]}, "D3's_part_of_heaped_less_flat_which_can_jump_with_coordination_eV": -0.01}, "lone_adatom": {"binding_against_the_free_atom_eV": {"r²SCAN+rVV10": 0.69, "PBEsol": 0.54, "rev-vdW-DF2": 0.61, "HSE06+D3(BJ)": 0.8}, "in_r²SCAN+rVV10": {"each_atom's_nearest_in_the_slab_ang": ["O 2.50"], "heights_over_the_clean_slab's_highest_atom_but_H_ang": [-1.55], "largest_move_of_a_slab_atom_but_H_ang": 0.31, "bader_charge_e": 0.13, "atoms'_Hirshfeld_moments_muB": [1.5], "moment_of_the_cell_muB": 2.0, "highest_filled_and_lowest_empty_level_on_the_mesh_from_the_vacuum_eV": [-3.67, -2.27]}}, "free_atom's_unpaired_electrons": {"r²SCAN+rVV10": 2.0, "PBEsol": 2.0, "rev-vdW-DF2": 2.0, "HSE06+D3(BJ)": 2.0}, "clean_slab_in_r²SCAN+rVV10": {"band_edges_from_the_vacuum_on_a_2x2_mesh_through_Gamma_eV": [-6.86, -0.93]}, "other_runs": "Those of the lone adatom, the clean slab and the other references are in this pair's record of two atoms, and each smaller cluster's in its own.", "notes_on_the_results": {"doubts": ["The lone adatom lies 1.6 Å below the slab's highest atom but H, and so in the surface or a hollow of it.", "Under the heaped cluster of 5, a slab atom over 4.5 Å away moved by 0.5 Å, so its energy may include a change of the surface itself.", "Under the heaped cluster, a slab atom over 4.5 Å away moved by 0.6 Å, so its energy may include a change of the surface itself.", "In r²SCAN+rVV10 the lone adatom has sunk into the surface, while 6 of the 6 atoms of the cluster that the energies use lie over 1.5 Å higher. So its bindings against lone adatoms include the cost of bringing those up, and don't say how atoms bind when they meet on top of the surface.", "The lowest cluster of 2 lies at another depth than this size's, by over 1.5 Å. So a binding that counts from such a one includes a change of place, and can be large and of either sign.", "The program questioned the state or energy of the free atom in PBEsol (fractionally_occupied_shell) and the free atom in rev-vdW-DF2 (fractionally_occupied_shell)."]}, "run_times": ["relaxations with a learned potential, and not DFT, 5 runs (166 atoms): 1 to 42 s each on one shared H100.", "search for a cluster's structures on the learned potential PET-MAD-S v1.6.0 (166 atoms): 1,180 s on 8 vCPUs (Intel Xeon).", "search for a cluster's structures on the learned potential PET-OMat-S v1.0.0 (166 atoms): 2,734 s on 8 vCPUs (AMD EPYC).", "r²SCAN+rVV10 points of a first look at a cluster, in the DFT code, 10 runs (166 atoms): 12 to 19 s each on one H100.", "r²SCAN+rVV10 points of a first look at a cluster (first steps chosen on PET-MAD-S v1.6.0, corrected to them), in the DFT code, 13 runs (166 atoms): 21 to 32 s each on one H100.", "r²SCAN+rVV10 points of a first look at a cluster (first steps chosen on PET-OMat-S v1.0.0, corrected to them), in the DFT code, 11 runs (166 atoms): 19 to 38 s each on one H100.", "r²SCAN+rVV10 points that relax a cluster (first steps chosen on PET-MAD-S v1.6.0, corrected to them), in the DFT code (166 atoms): 27 s on one H100.", "r²SCAN+rVV10 points that relax a cluster, in the DFT code, 7 runs (166 atoms): 12 to 14 s each on one H100.", "r²SCAN+rVV10 points that relax a cluster, with the search for lower states, in the DFT code, 4 runs (166 atoms): 21 to 26 s each on one H100.", "search for a cluster's structures at the lone adatom's depth, on the learned potential PET-MAD-S v1.6.0, 2 runs (166 atoms): 772 to 950 s each on 16 vCPUs (AMD EPYC, Intel Xeon).", "search for a cluster's structures at the lone adatom's depth, on the learned potential PET-OMat-S v1.0.0, 2 runs (166 atoms): 702 to 846 s each on 16 vCPUs (AMD EPYC, Intel Xeon).", "PBEsol points that relax a cluster, with the search for lower states, in the DFT code, 2 runs (166 atoms): 23 s each on one H100.", "rev-vdW-DF2 points that relax a cluster, with the search for lower states, in the DFT code, 2 runs (166 atoms): 23 s each on one H100.", "HSE06+D3(BJ) single point of a cluster on its slab, with the search for lower states, in the DFT code, 2 runs (166 atoms): 59 to 67 s each on one H100.", "r²SCAN+rVV10 single points of a cluster lifted off its slab, with the search for lower states, in the DFT code, 2 runs (6 atoms): 11 to 13 s each on one H100."]}